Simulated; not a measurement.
{"material": "P6₃/mmc BaAgP(0001) on P-3m1 SnSe₂(0001)", "family": "junctions of semiconductors and insulators", "design": {"substrate": "SnSe2", "film": "BaAgP", "fit": 1}, "method": "One abrupt interface between two stoichiometric slabs in vacuum, at 0 K, with the film strained to the substrate. Indices are on the axes of each space group's standard setting. Each crystal was relaxed beforehand in r²SCAN+rVV10 in VASP. The learned potential PET-MAD ranked its faces and endings, and with D3 chose the arrangement, and but for magnetic metals and some other magnets set the film's thinning and inner displacements and each slab's far face, which DFT holds as they are. r²SCAN+rVV10 in our DFT code (PAW, 480 eV, dipole correction) relaxed up to 6 Å on each side of the interface, and the same atoms of each slab alone, for up to three pairs of endings. The values are those of the pair with the highest work of separation less the cost of its two cuts, which is the potential's less what the bare slabs gain in DFT. Band edges are those of the unstrained bulk crystals in HSE06, plus any spin–orbit shift from r²SCAN in VASP, lined up by the atoms' potentials in each slab's middle, and followed to the interface along any field there.", "check_against_measurements": {"summary": "The valence offsets were compared with published measurements on 103 pairs, whatever face was measured, and the conduction offsets on 40, many of them derived from measured gaps. They were 0.91 and 0.93 eV off (root mean square). Half of the valence offsets were within 0.38 eV, but 19 missed by over 1 eV, and the worst by 3.9 eV. Sorted afterwards, those with a face that is said to be made neutral by a partly filled plane, or with a warning of a field, did no better than predicting no change, and those with a gap of over 6 eV were about 1.2 eV off. The work and the dipole are unchecked. About a fifth of the library was added after this comparison: most of its magnets, ordered alloys and semimetals, every crystal of over 24 atoms, and those with Pr, Nd or a noble gas.", "properties": {"valence offset": {"bar": "missed, with a mean error in a change of 0.92 eV, against a bar of 0.35 and 1.76 for predicting no change", "least_change_taken_as_resolved": "0.95 eV"}, "conduction offset": {"bar": "missed, with a mean error in a change of 0.70 eV, against a bar of 0.35 and 1.42 for predicting no change", "least_change_taken_as_resolved": "0.95 eV"}}}, "warnings": ["Nothing tests how far the two crystals would react in time, or whether this interface could be grown. Other faces, endings or oxygen contents can give very different values."], "caution": "Some of these results are doubtful; see the notes after them.", "substrate": {"formula": "SnSe2", "space_group": "P-3m1", "lattice_lengths_A": [3.835, 3.835, 6.22], "face": "(0001)", "cells_in_the_ending": 1, "outer_planes_before_relaxing": "Se, Sn at 1.6 Å", "on_the_relaxed_bare_face": "each element's outermost atom lies at a depth of 0.0 Å for Se and 1.6 Å for Sn", "hse06_gap_eV": 1.27, "r2scan_rvv10_gap_without_spin_orbit_coupling_eV": 0.89, "spin_orbit_coupling_included": true, "bare_ionisation_energy_eV": 6.45, "bare_electron_affinity_eV": 5.19}, "film": {"formula": "BaAgP", "space_group": "P6_3/mmc", "lattice_lengths_A": [4.484, 4.484, 8.865], "face": "(0001)", "cells_in_the_ending": 2, "outer_planes_before_relaxing": "Ba, Ag₂P₂ at 2.2 Å", "on_the_relaxed_bare_face": "each element's outermost atom lies at a depth of 0.0 Å for Ba, 1.7 Å for Ag and 1.7 Å for P", "note": "The lattice lengths are the unstrained crystal's, and the bare levels the strained film's.", "hse06_gap_eV": 0.73, "r2scan_rvv10_gap_without_spin_orbit_coupling_eV": 0.39, "spin_orbit_coupling_included": true, "bare_ionisation_energy_eV": 1.66, "bare_electron_affinity_eV": 0.92}, "fit": "6 cells of BaAgP(0001) on 8 of SnSe₂(0001), with [1-100] along [11-20], in 101.9 Å² and 186 atoms; the film is strained by −1.2% and −1.2% in the plane and +1.2% along its normal", "values": {"valence_offset_eV": 1.14, "conduction_offset_eV": 0.6, "work_of_separation_J_per_m2": 0.87, "shortest_distance_across_A": 3.12, "interface_dipole_eV": -3.66, "alignment": "staggered (type II), with the lower conduction edge in SnSe₂ and the higher valence edge in BaAgP"}, "standard_errors": {"valence_offset_eV": 0.2, "conduction_offset_eV": 0.2, "interface_dipole_eV": 0.2}, "definitions": {"valence_offset_eV": "The film's valence edge less the substrate's.", "conduction_offset_eV": "The film's conduction edge less the substrate's.", "work_of_separation_J_per_m2": "The energy to part the interface into two relaxed slabs, with the film still strained.", "shortest_distance_across_A": "The shortest distance between an atom of the substrate and one of the film.", "interface_dipole_eV": "How far joining raises the film's levels against the substrate's, from where a common vacuum level puts them.", "standard_errors": "Rough allowances for tied endings, a field in a slab, charge in r²SCAN's bands or a semimetal's gap on the k-mesh. They aren't statistical, and leave out the method's own error."}, "search": ["the learned potential PET-MAD, with D3's dispersion, relaxed 32 placings, and has a work of separation of 0.99 J/m² for this one", "SnSe₂ ends, before relaxing and in one cell of its face, in Se, Sn at 1.6 Å", "BaAgP(0001) is made neutral by a partly filled outer plane, and ends, before relaxing and in 2 cells of its face, in Ba, Ag₂P₂ at 2.2 Å"], "other_endings": [], "bonding": "shortest distance across 3.12 Å (Ba–Se, the film's atom first); contacts within 1.17 times their covalent radii and 0.7 Å of both atoms' shortest: Ba–Se 7.9 per nm² at 3.12–3.78 Å", "structure": {"cell_A": [[7.669, 0.0, 0.0], [0.0, 13.283, 0.0], [0.0, 0.0, 60.48]], "symbols": "Se Sn Se Se Sn Se Se Sn Se Se Sn Se Se Sn Se Se Sn Se Se Sn Se Se Sn Se Se Sn Se Se Sn Se Se Sn Se Se Sn Se Se Sn Se Se Sn Se Se Sn Se Se Sn Se Se Sn Se Se Sn Se Se Sn Se Se Sn Se Se Sn Se Se Sn Se Se Sn Se Se Sn Se Se Sn Se Se Sn Se Se Sn Se Se Sn Se Se Sn Se Se Sn Se Se Sn Se Se Sn Se Ba Ag P Ag P Ba Ba Ag P Ag P Ba Ba Ag P Ag P Ba Ba Ag P Ag P Ba Ba Ag P Ag P Ba Ba Ag P Ag P Ba Ba Ag P Ag P Ba Ba Ag P Ag P Ba Ba Ag P Ag P Ba Ba Ag P Ag P Ba Ba Ag P Ag P Ba Ba Ag P Ag P Ba Ba Ag P Ag P Ba Ba Ag P Ag P Ba Ba Ag P Ag P Ba", "substrate_atoms": 96, "positions_from_the_learned_potential_A": [[1.92, 1.11, 7.12], [0.01, 0.0, 8.68], [0.0, 2.22, 10.26], [1.92, 1.11, 13.29], [0.0, 0.0, 14.87], [0.0, 2.21, 16.44], [1.92, 1.11, 19.51], [0.0, 0.0, 21.09], [0.0, 2.21, 22.66], [1.92, 1.11, 25.57], [7.65, 13.23, 27.05], [7.61, 2.1, 28.74], [5.76, 1.11, 7.12], [3.84, 0.0, 8.68], [3.84, 2.22, 10.26], [5.75, 1.11, 13.29], [3.83, -0.0, 14.87], [3.83, 2.21, 16.44], [5.75, 1.11, 19.51], [3.83, -0.0, 21.09], [3.83, 2.21, 22.66], [5.74, 1.17, 25.61], [3.86, 0.05, 27.12], [3.76, 2.2, 28.84], [3.84, 4.43, 7.12], [1.93, 3.32, 8.68], [1.92, 5.54, 10.26], [3.83, 4.43, 13.29], [1.92, 3.32, 14.87], [1.92, 5.53, 16.44], [3.83, 4.43, 19.51], [1.92, 3.32, 21.09], [1.92, 5.53, 22.66], [3.81, 4.49, 25.72], [1.9, 3.27, 27.15], [1.88, 5.47, 28.94], [1.92, 7.75, 7.12], [0.01, 6.64, 8.68], [0.0, 8.86, 10.26], [1.92, 7.75, 13.29], [0.0, 6.64, 14.87], [0.0, 8.86, 16.44], [1.92, 7.75, 19.51], [0.0, 6.64, 21.09], [0.0, 8.86, 22.66], [1.91, 7.68, 25.74], [7.63, 6.62, 27.28], [7.66, 8.97, 28.87], [0.01, 4.43, 7.12], [5.76, 3.32, 8.68], [5.76, 5.54, 10.26], [0.0, 4.43, 13.29], [5.75, 3.32, 14.87], [5.75, 5.53, 16.44], [0.0, 4.43, 19.51], [5.75, 3.32, 21.09], [5.75, 5.53, 22.66], [7.63, 4.44, 25.7], [5.7, 3.36, 27.26], [5.77, 5.53, 28.95], [5.76, 7.75, 7.12], [3.84, 6.64, 8.68], [3.84, 8.86, 10.26], [5.75, 7.75, 13.29], [3.83, 6.64, 14.87], [3.83, 8.86, 16.44], [5.75, 7.75, 19.51], [3.83, 6.64, 21.09], [3.83, 8.86, 22.66], [5.72, 7.75, 25.75], [3.84, 6.66, 27.36], [3.77, 8.88, 28.91], [3.84, 11.07, 7.12], [1.93, 9.97, 8.68], [1.92, 12.18, 10.26], [3.83, 11.07, 13.29], [1.92, 9.96, 14.87], [1.92, 12.18, 16.44], [3.83, 11.07, 19.51], [1.92, 9.96, 21.09], [1.92, 12.18, 22.66], [3.85, 11.06, 25.64], [1.94, 9.93, 27.18], [1.98, 12.21, 28.68], [0.01, 11.07, 7.12], [5.76, 9.97, 8.68], [5.76, 12.18, 10.26], [0.0, 11.07, 13.29], [5.75, 9.96, 14.87], [5.75, 12.18, 16.44], [0.0, 11.07, 19.51], [5.75, 9.96, 21.09], [5.75, 12.18, 22.66], [7.65, 10.99, 25.62], [5.71, 9.99, 27.24], [5.79, 12.2, 28.8], [4.82, 9.67, 53.36], [6.12, 11.88, 51.43], [3.45, 11.88, 51.65], [2.02, 9.66, 51.69], [7.24, 9.67, 51.27], [4.68, 9.67, 49.25], [0.94, 11.88, 49.27], [3.45, 11.89, 47.02], [6.01, 11.89, 47.02], [7.28, 9.67, 47.02], [2.17, 9.67, 47.02], [4.73, 9.67, 44.78], [0.89, 11.89, 44.78], [6.01, 11.89, 42.53], [3.45, 11.89, 42.53], [2.17, 9.67, 42.53], [7.28, 9.67, 42.53], [4.73, 9.67, 40.29], [0.89, 11.89, 40.29], [3.45, 11.89, 38.05], [6.01, 11.89, 38.05], [7.28, 9.67, 38.05], [2.17, 9.67, 38.05], [4.75, 9.66, 35.75], [0.84, 11.89, 35.75], [5.83, 11.88, 33.49], [3.37, 11.89, 33.79], [2.23, 9.7, 33.56], [7.29, 9.65, 33.59], [0.52, 11.84, 31.41], [4.82, 0.81, 53.36], [6.12, 3.03, 51.43], [3.45, 3.03, 51.65], [2.02, 0.81, 51.69], [7.24, 0.82, 51.27], [4.68, 0.81, 49.25], [0.94, 3.03, 49.27], [3.45, 3.03, 47.02], [6.01, 3.03, 47.02], [7.28, 0.82, 47.02], [2.17, 0.82, 47.02], [4.73, 0.82, 44.78], [0.89, 3.03, 44.78], [6.01, 3.03, 42.53], [3.45, 3.03, 42.53], [2.17, 0.82, 42.53], [7.28, 0.82, 42.53], [4.73, 0.82, 40.29], [0.89, 3.03, 40.29], [3.45, 3.03, 38.05], [6.01, 3.03, 38.05], [7.28, 0.82, 38.05], [2.17, 0.82, 38.05], [4.76, 0.83, 35.74], [0.86, 3.02, 35.74], [5.96, 3.03, 33.38], [3.45, 3.02, 33.81], [2.23, 0.79, 33.54], [7.31, 0.83, 33.55], [1.18, 3.11, 31.44], [4.82, 5.24, 53.36], [6.12, 7.46, 51.43], [3.45, 7.45, 51.65], [2.02, 5.24, 51.69], [7.24, 5.24, 51.27], [4.68, 5.24, 49.25], [0.94, 7.46, 49.27], [3.45, 7.46, 47.02], [6.01, 7.46, 47.02], [7.28, 5.24, 47.02], [2.17, 5.24, 47.02], [4.73, 5.24, 44.78], [0.89, 7.46, 44.78], [6.01, 7.46, 42.53], [3.45, 7.46, 42.53], [2.17, 5.24, 42.53], [7.28, 5.24, 42.53], [4.73, 5.24, 40.29], [0.89, 7.46, 40.29], [3.45, 7.46, 38.05], [6.01, 7.46, 38.05], [7.28, 5.24, 38.05], [2.17, 5.24, 38.05], [4.81, 5.24, 35.74], [0.86, 7.46, 35.75], [5.93, 7.43, 33.4], [3.43, 7.48, 33.81], [2.31, 5.25, 33.63], [7.36, 5.24, 33.52], [1.06, 7.44, 31.46]], "relaxed_positions_A": [[1.92, 1.11, 7.12], [0.01, 0.0, 8.68], [0.0, 2.22, 10.26], [1.92, 1.11, 13.29], [0.0, 0.0, 14.87], [0.0, 2.21, 16.44], [1.92, 1.11, 19.51], [0.0, 0.0, 21.09], [0.0, 2.21, 22.66], [1.92, 1.14, 25.56], [7.65, 13.24, 27.05], [7.6, 2.09, 28.76], [5.76, 1.11, 7.12], [3.84, 0.0, 8.68], [3.84, 2.22, 10.26], [5.75, 1.11, 13.29], [3.83, 0.0, 14.87], [3.83, 2.21, 16.44], [5.75, 1.11, 19.51], [3.83, 0.0, 21.09], [3.83, 2.21, 22.66], [5.75, 1.21, 25.6], [3.87, 0.07, 27.1], [3.77, 2.19, 28.85], [3.84, 4.43, 7.12], [1.93, 3.32, 8.68], [1.92, 5.54, 10.26], [3.83, 4.43, 13.29], [1.92, 3.32, 14.87], [1.92, 5.53, 16.44], [3.83, 4.43, 19.51], [1.92, 3.32, 21.09], [1.92, 5.53, 22.66], [3.8, 4.52, 25.75], [1.89, 3.28, 27.19], [1.9, 5.46, 28.98], [1.92, 7.75, 7.12], [0.01, 6.64, 8.68], [0.0, 8.86, 10.26], [1.92, 7.75, 13.29], [0.0, 6.64, 14.87], [0.0, 8.86, 16.44], [1.92, 7.75, 19.51], [0.0, 6.64, 21.09], [0.0, 8.86, 22.66], [1.92, 7.69, 25.78], [7.63, 6.64, 27.35], [7.66, 9.02, 28.91], [0.01, 4.43, 7.12], [5.76, 3.32, 8.68], [5.76, 5.54, 10.26], [0.0, 4.43, 13.29], [5.75, 3.32, 14.87], [5.75, 5.53, 16.44], [0.0, 4.43, 19.51], [5.75, 3.32, 21.09], [5.75, 5.53, 22.66], [7.63, 4.48, 25.73], [5.7, 3.38, 27.28], [5.76, 5.52, 29.02], [5.76, 7.75, 7.12], [3.84, 6.64, 8.68], [3.84, 8.86, 10.26], [5.75, 7.75, 13.29], [3.83, 6.64, 14.87], [3.83, 8.86, 16.44], [5.75, 7.75, 19.51], [3.83, 6.64, 21.09], [3.83, 8.86, 22.66], [5.73, 7.76, 25.79], [3.86, 6.68, 27.42], [3.77, 8.92, 28.95], [3.84, 11.07, 7.12], [1.93, 9.97, 8.68], [1.92, 12.18, 10.26], [3.83, 11.07, 13.29], [1.92, 9.96, 14.87], [1.92, 12.18, 16.44], [3.83, 11.07, 19.51], [1.92, 9.96, 21.09], [1.92, 12.18, 22.66], [3.84, 11.07, 25.63], [1.94, 9.95, 27.2], [1.98, 12.23, 28.67], [0.01, 11.07, 7.12], [5.76, 9.97, 8.68], [5.76, 12.18, 10.26], [0.0, 11.07, 13.29], [5.75, 9.96, 14.87], [5.75, 12.18, 16.44], [0.0, 11.07, 19.51], [5.75, 9.96, 21.09], [5.75, 12.18, 22.66], [7.65, 10.99, 25.62], [5.7, 10.01, 27.26], [5.78, 12.22, 28.79], [4.82, 9.67, 53.42], [6.12, 11.88, 51.48], [3.45, 11.88, 51.7], [2.02, 9.66, 51.75], [7.24, 9.67, 51.33], [4.68, 9.67, 49.3], [0.94, 11.88, 49.33], [3.45, 11.88, 47.07], [6.0, 11.88, 47.07], [7.28, 9.67, 47.07], [2.17, 9.67, 47.07], [4.73, 9.67, 44.83], [0.89, 11.88, 44.83], [6.0, 11.88, 42.59], [3.45, 11.88, 42.59], [2.17, 9.67, 42.59], [7.28, 9.67, 42.59], [4.73, 9.67, 40.35], [0.89, 11.88, 40.35], [3.45, 11.88, 38.11], [6.0, 11.88, 38.11], [7.28, 9.67, 38.11], [2.17, 9.67, 38.11], [4.76, 9.66, 35.81], [0.84, 11.89, 35.83], [5.82, 11.9, 33.49], [3.37, 11.88, 33.79], [2.19, 9.69, 33.58], [7.29, 9.64, 33.59], [0.52, 11.82, 31.4], [4.82, 0.81, 53.42], [6.12, 3.02, 51.48], [3.45, 3.02, 51.7], [2.02, 0.8, 51.75], [7.24, 0.81, 51.33], [4.68, 0.81, 49.3], [0.94, 3.02, 49.33], [3.45, 3.03, 47.07], [6.0, 3.03, 47.07], [7.28, 0.81, 47.07], [2.17, 0.81, 47.07], [4.73, 0.81, 44.83], [0.89, 3.03, 44.83], [6.0, 3.03, 42.59], [3.45, 3.03, 42.59], [2.17, 0.81, 42.59], [7.28, 0.81, 42.59], [4.73, 0.81, 40.35], [0.89, 3.03, 40.35], [3.45, 3.03, 38.11], [6.0, 3.03, 38.11], [7.28, 0.81, 38.11], [2.17, 0.81, 38.11], [4.76, 0.82, 35.8], [0.86, 3.02, 35.82], [5.95, 3.04, 33.34], [3.48, 3.01, 33.83], [2.2, 0.79, 33.56], [7.31, 0.84, 33.53], [1.28, 3.12, 31.42], [4.82, 5.24, 53.42], [6.12, 7.45, 51.48], [3.45, 7.45, 51.7], [2.02, 5.23, 51.75], [7.24, 5.24, 51.33], [4.68, 5.24, 49.3], [0.94, 7.45, 49.33], [3.45, 7.45, 47.07], [6.0, 7.45, 47.07], [7.28, 5.24, 47.07], [2.17, 5.24, 47.07], [4.73, 5.24, 44.83], [0.89, 7.45, 44.83], [6.0, 7.45, 42.59], [3.45, 7.45, 42.59], [2.17, 5.24, 42.59], [7.28, 5.24, 42.59], [4.73, 5.24, 40.35], [0.89, 7.45, 40.35], [3.45, 7.45, 38.11], [6.0, 7.45, 38.11], [7.28, 5.24, 38.11], [2.17, 5.24, 38.11], [4.81, 5.24, 35.8], [0.86, 7.46, 35.84], [5.92, 7.43, 33.38], [3.45, 7.47, 33.82], [2.27, 5.25, 33.66], [7.36, 5.23, 33.51], [1.09, 7.44, 31.46]], "largest_force_eV_per_A": 0.029}, "notes_on_the_results": {"warnings": ["Alone, the slab of BaAgP has states deep in its gap, as a face that isn't fully reconstructed does. Its bare levels, the dipole and the work may therefore be far from a real surface's, and so may the line-up where the crystals hardly bond.", "In r²SCAN's narrower gaps the two crystals' bands overlap, so charge that passes between them may make the offsets too small."]}, "run_times": ["structure search with the learned potential PET-MAD and D3 (186 atoms): 293 s on 16 vCPUs (AMD EPYC).", "r²SCAN+rVV10 potentials and edges of a bulk crystal in our DFT code, 2 runs (3 to 6 atoms): 5 to 8 s each on 16 vCPUs (AMD EPYC, Intel Xeon).", "HSE06 band edges of a bulk crystal in our DFT code, 2 runs (3 to 6 atoms): 6 to 8 s each on 16 vCPUs (AMD EPYC).", "r²SCAN+rVV10 relaxation of a slab in our DFT code, 2 runs (96 to 186 atoms): 39 to 620 s each on 16 vCPUs (AMD EPYC).", "r²SCAN+rVV10 single point of a slab in our DFT code (186 atoms): 1,485 s on 60 vCPUs (Intel Xeon).", "r²SCAN+rVV10 single point of a slab in our DFT code (96 atoms): 63 s on 16 vCPUs (AMD EPYC).", "r²SCAN+rVV10 relaxation of a slab in our DFT code (90 atoms): 909 s on 16 vCPUs (Intel Xeon).", "r²SCAN+rVV10 single point of a slab in our DFT code (90 atoms): 282 s on 16 vCPUs (AMD EPYC)."]}